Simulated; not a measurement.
{"material": "Pm-3m ScPt₃(111) on P6₃/mmc MoS₂(0001)", "family": "metals on semiconductors and insulators", "design": {"substrate": "MoS2", "film": "ScPt3", "fit": 1}, "method": "One abrupt interface between two stoichiometric slabs in vacuum, at 0 K, with the film strained to the substrate. Indices are on the axes of each space group's standard setting. Each crystal was relaxed beforehand in r²SCAN+rVV10 in VASP. The learned potential PET-MAD ranked its faces and endings, and with D3 chose the arrangement, and but for magnetic metals and some other magnets set the film's thinning and inner displacements and each slab's far face, which DFT holds as they are. r²SCAN+rVV10 in our DFT code (PAW, 480 eV, dipole correction) relaxed up to 6 Å on each side of the interface, and the same atoms of each slab alone, for up to three pairs of endings. The values are those of the pair with the highest work of separation less the cost of its two cuts, which is the potential's less what the bare slabs gain in DFT. Band edges are those of the unstrained bulk crystals in HSE06, plus any spin–orbit shift from r²SCAN in VASP, lined up by the atoms' potentials in each slab's middle, and followed to the interface along any field there.", "check_against_measurements": {"summary": "The barriers were compared with published measurements on 249 pairs, whatever face was measured and with a pair's two barriers related by its measured gap, and were 0.45 eV off for electrons and 0.53 for holes (root mean square), with the largest misses on wide gaps. Their differences between two substrates under one metal beat predicting none, though for electrons only narrowly without the gaps of over 5 eV, but those between two metals on one substrate didn't: they were 0.44 eV off against 0.38, though 70% of those measured at 0.2 eV or more had the right sign. The works were compared with those of 62 pairs, mostly from liquid drops on ceramics or glass and then raised by 28% (the median by which the solid metals' calculated surface energies exceed their liquids' measured surface tensions), and were 0.76 J/m² too high on average, most of all on nitrides, SiC and diamond, and their differences were worse than predicting none (1.04 against 0.54 J/m²). The dipole is unchecked. Where two metals' barriers were calculated to differ by 0.65 eV or more, the measured difference was typically a third of that, so a ranking of metals is the calculation's, and may not hold in real contacts. The 25 electron barriers that were calculated at 0.6 eV or less, with 1.5 eV or more for holes, were 0.5 eV too low on average. About a fifth of the library was added after this comparison: most of its magnets, ordered alloys and semimetals, every crystal of over 24 atoms, and those with Pr, Nd or a noble gas. Eleven electron barriers with those metals, seven of them Cr's, were then 0.77 eV off, or 0.43 without Cr on BN, which was 2.2 eV too low. Three more were stopped unfinished.", "properties": {"electron barrier": {"bar": "missed, with an error in a change of substrate of 0.63 eV, against a bar of 0.40 and 1.31 for predicting no change", "least_change_taken_as_resolved": "0.65 eV"}, "hole barrier": {"bar": "missed, with an error in a change of substrate of 0.80 eV, against a bar of 0.40 and 1.71 for predicting no change", "least_change_taken_as_resolved": "0.8 eV"}}, "failed": {"a barrier's change between two metals on one substrate": "an error of 0.44 eV, against a bar of 0.40 and 0.38 for predicting no change", "work of separation": "an error in a change of 1.04 J/m², against a bar of 0.45 and 0.54 for predicting no change"}}, "known_limit": "Against measurements of liquid metals on crystals with a gap, this method's works of separation did worse than predicting no change. They are those of ideal, clean faces, and can be many times the measured ones, above all on diamond, SiC and nitrides.", "warnings": ["Nothing tests how far the two crystals would react in time, or whether this interface could be grown. Other faces, endings or oxygen contents can give very different values."], "substrate": {"formula": "MoS2", "space_group": "P6_3/mmc", "lattice_lengths_A": [3.175, 3.175, 12.402], "face": "(0001)", "cells_in_the_ending": 1, "outer_planes_before_relaxing": "S, Mo at 1.6 Å", "on_the_relaxed_bare_face": "each element's outermost atom lies at a depth of 0.0 Å for S and 1.6 Å for Mo", "hse06_gap_eV": 1.45, "r2scan_rvv10_gap_without_spin_orbit_coupling_eV": 1.01, "spin_orbit_coupling_included": true, "bare_ionisation_energy_eV": 5.73, "bare_electron_affinity_eV": 4.29}, "film": {"formula": "ScPt3", "space_group": "Pm-3m", "lattice_lengths_A": [3.973, 3.973, 3.973], "face": "(111)", "cells_in_the_ending": 1, "outer_planes_before_relaxing": "ScPt₃, ScPt₃ at 2.3 Å", "on_the_relaxed_bare_face": "each element's outermost atom lies at a depth of 0.0 Å for Sc and 0.1 Å for Pt", "note": "The lattice lengths are the unstrained crystal's, and the bare levels the strained film's.", "bare_work_function_eV": 4.97}, "fit": "1 cell of ScPt₃(111) on 3 of MoS₂(0001), with [1-10] along [1-100], in 26.2 Å² and 60 atoms; the film is strained by −2.1% and −2.1% in the plane and +1.8% along its normal", "values": {"electron_barrier_eV": 0.56, "hole_barrier_eV": 0.89, "work_of_separation_J_per_m2": 1.21, "shortest_distance_across_A": 2.42, "interface_dipole_eV": 0.13}, "standard_errors": {}, "definitions": {"electron_barrier_eV": "The substrate's conduction edge less the Fermi level.", "hole_barrier_eV": "The Fermi level less the substrate's valence edge.", "work_of_separation_J_per_m2": "The energy to part the interface into two relaxed slabs, with the film still strained.", "shortest_distance_across_A": "The shortest distance between an atom of the substrate and one of the film.", "interface_dipole_eV": "How far joining raises the film's levels against the substrate's, from where a common vacuum level puts them."}, "search": ["the learned potential PET-MAD, with D3's dispersion, relaxed 32 placings, and has a work of separation of 1.59 J/m² for this one", "MoS₂ ends, before relaxing and in one cell of its face, in S, Mo at 1.6 Å", "ScPt₃ ends, before relaxing and in one cell of its face, in ScPt₃, ScPt₃ at 2.3 Å"], "other_endings": [], "bonding": "shortest distance across 2.42 Å (Pt–S, the film's atom first); contacts within 1.17 times their covalent radii and 0.7 Å of both atoms' shortest: Pt–S 11.5 per nm² at 2.42 Å, Sc–S 11.5 per nm² at 2.96–2.98 Å", "structure": {"cell_A": [[0.0, 5.499, 0.0], [-4.762, -2.749, 0.0], [0.0, 0.0, 50.4]], "symbols": "S Mo S S Mo S S Mo S S Mo S S Mo S S Mo S S Mo S S Mo S S Mo S S Mo S S Mo S S Mo S Sc Pt Pt Pt Sc Pt Pt Pt Sc Pt Pt Pt Sc Pt Pt Pt Sc Pt Pt Pt Sc Pt Pt Pt", "substrate_atoms": 36, "positions_from_the_learned_potential_A": [[-1.59, 0.92, 7.45], [-3.18, 1.83, 9.0], [-1.59, 0.92, 10.56], [-3.17, 1.83, 13.61], [-1.59, 0.92, 15.16], [-3.17, 1.83, 16.72], [-1.59, 0.92, 19.81], [-3.17, 1.83, 21.36], [-1.59, 0.92, 22.92], [-3.18, 1.82, 25.89], [-1.58, 0.91, 27.44], [-3.13, 1.86, 29.02], [-3.18, -1.83, 7.45], [-0.0, 1.83, 9.0], [-3.18, -1.83, 10.56], [-0.0, 1.83, 13.61], [-3.17, -1.83, 15.16], [-0.0, 1.83, 16.72], [-3.17, -1.83, 19.81], [-0.0, 1.83, 21.36], [-3.17, -1.83, 22.92], [-4.76, -0.9, 25.89], [-3.17, 3.66, 27.44], [-4.75, -0.97, 29.02], [-0.0, 3.67, 7.45], [-1.59, -0.92, 9.0], [-0.0, 3.67, 10.56], [-1.59, 4.58, 13.61], [-0.0, 3.67, 15.16], [-1.59, 4.58, 16.72], [-0.0, 3.67, 19.81], [-1.59, 4.58, 21.36], [-0.0, 3.67, 22.92], [-1.57, 4.57, 25.89], [-4.76, 0.91, 27.47], [-1.63, -0.9, 29.02], [-1.58, 0.91, 42.95], [-3.95, -0.49, 42.89], [-3.95, 2.3, 42.89], [-1.6, 3.66, 42.89], [-3.17, 3.66, 40.62], [-0.79, 5.03, 40.58], [-0.79, 2.28, 40.58], [-3.17, 0.91, 40.58], [-4.76, 0.91, 38.27], [-2.38, 2.28, 38.27], [-2.38, -0.47, 38.27], [-4.76, -1.84, 38.27], [-1.58, 0.91, 35.94], [-3.96, -0.47, 35.94], [-3.96, 2.28, 35.94], [-1.58, 3.66, 35.94], [-3.17, 3.66, 33.66], [-0.76, 5.04, 33.62], [-0.8, 2.3, 33.62], [-3.18, 0.88, 33.62], [-4.76, 0.91, 31.17], [-2.4, 2.26, 31.34], [-2.34, -0.47, 31.34], [-0.0, 0.95, 31.34]], "relaxed_positions_A": [[-1.59, 0.92, 7.45], [-3.18, 1.83, 9.0], [-1.59, 0.92, 10.56], [-3.17, 1.83, 13.61], [-1.59, 0.92, 15.16], [-3.17, 1.83, 16.72], [-1.59, 0.92, 19.81], [-3.17, 1.83, 21.36], [-1.59, 0.92, 22.92], [-3.21, 1.82, 25.95], [-1.59, 0.92, 27.48], [-3.11, 1.88, 29.08], [-3.18, -1.83, 7.45], [-0.0, 1.83, 9.0], [-3.18, -1.83, 10.56], [0.0, 1.83, 13.61], [-3.17, -1.83, 15.16], [0.0, 1.83, 16.72], [-3.17, -1.83, 19.81], [0.0, 1.83, 21.36], [-3.17, -1.83, 22.92], [-4.77, -0.89, 25.95], [-3.18, 3.67, 27.48], [-4.76, -1.01, 29.08], [-0.0, 3.67, 7.45], [-1.59, -0.92, 9.0], [-0.0, 3.67, 10.56], [-1.59, 4.58, 13.61], [0.0, 3.67, 15.16], [-1.59, 4.58, 16.72], [0.0, 3.67, 19.81], [-1.59, 4.58, 21.36], [0.0, 3.67, 22.92], [-1.57, 4.57, 25.95], [-4.77, 0.92, 27.56], [-1.67, -0.88, 29.08], [-1.59, 0.9, 43.03], [-3.96, -0.49, 42.97], [-3.96, 2.3, 42.97], [-1.61, 3.65, 42.97], [-3.18, 3.65, 40.69], [-0.8, 5.03, 40.65], [-0.8, 2.28, 40.65], [-3.17, 0.9, 40.65], [-4.76, 0.9, 38.35], [-2.38, 2.28, 38.35], [-2.38, -0.47, 38.35], [-4.76, -1.85, 38.35], [-1.59, 0.9, 36.01], [-3.97, -0.47, 36.01], [-3.97, 2.28, 36.01], [-1.59, 3.65, 36.01], [-3.17, 3.66, 33.71], [-0.76, 5.04, 33.67], [-0.82, 2.3, 33.67], [-3.18, 0.88, 33.68], [-4.75, 0.92, 31.35], [-2.42, 2.25, 31.38], [-2.32, -0.49, 31.38], [-0.0, 0.98, 31.38]], "largest_force_eV_per_A": 0.04}, "run_times": ["structure search with the learned potential PET-MAD and D3 (60 atoms): 117 s on 16 vCPUs (AMD EPYC).", "r²SCAN+rVV10 potentials and edges of a bulk crystal in our DFT code (6 atoms): 5 s on 16 vCPUs (Intel Xeon).", "HSE06 band edges of a bulk crystal in our DFT code (6 atoms): 6 s on 16 vCPUs (AMD EPYC).", "r²SCAN+rVV10 relaxation of a slab in our DFT code, 3 runs (24 to 60 atoms): 18 to 416 s each on 16 vCPUs (AMD EPYC, Intel Xeon).", "r²SCAN+rVV10 single point of a slab in our DFT code, 3 runs (24 to 60 atoms): 37 to 262 s each on 16 vCPUs (AMD EPYC, Intel Xeon)."]}